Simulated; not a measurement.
{"property": "how strain changes a point defect's energies", "host": "hexagonal La2O3", "formula": "La2O3", "defect": "N on a site of O paired with an interstitial H", "symbol": "N_O–H_i", "method": "Plane-wave PAW DFT, in a supercell of 120 sites with one k-point away from Γ, Gaussian smearing of 0.01 eV and no symmetry, at 0 K and without vibrations, dispersion or spin–orbit coupling. Each charge starts from its own lowest site, structure and spin, which a search of many sites, rebonded shapes and random moves had found in r²SCAN and HSE06, without strain and with an older build. HSE06 relaxed the atoms to 0.005 eV/Å without strain, and to 0.01 at each strain of the series. DD-r²SCAN and r²SCAN each moved the atoms again, without strain. Each method has its own lattice and elastic constants, and its cutoff's middle is 510 eV in HSE06, 570 eV in DD-r²SCAN and 570 eV in r²SCAN. DD-r²SCAN is a dielectric-dependent global hybrid on r²SCAN, whose 22.5% of exact exchange is the inverse of r²SCAN's optical permittivity. Each relaxed cell was searched for lower electronic states. A strained one starts from the unstrained structure and magnetic order, so another form may come lower under strain. Dipoles come from the stress less the perfect supercell's, averaged over the defect's own symmetry. Charged formation energies have Kumagai and Oba's correction, with r²SCAN's static permittivity and its slope in the strain. Their dipoles take the band edge's own slope, in place of the program's estimated offset.", "known_error": "Against measurements, and as a share of their mean size, HSE06 missed the volumes of 12 dopants in Si, Ge, GaAs and diamond by 20% on average, the pressure shifts of 16 levels in Si, Ge, GaAs and InP by 19%, and the traceless dipoles of 6 defects in Si and diamond by 26%, with every clear sign right. Most of those levels' shifts are largely the band's own. No other host was checked, and so no oxide or nitride.", "definitions": "Strain and stress are positive in tension. The conventional cell's a lies along x and its b in the plane of x and y, and tensors are listed as xx, yy, zz, yz, xz and xy. The elastic dipole is minus the formation energy's slope in the strain, with the atoms' chemical potentials fixed. The relaxation volume is that energy's slope in the pressure, where 1 Å³ is 6.24 meV/GPa. It's the crystal's change of volume at a fixed number of sites. An atom's listed neighbours are only its nearest, and may leave out bonds that are over about a tenth longer. A charged defect's values depend on where its electrons go, and have the Fermi level tied to the valence band's top unless they name the conduction band. Where a strain splits either edge, dipoles and slopes take its mean, while the series takes the highest valence state and the lowest conduction one. In this host two valleys of the valence band's top are nearly level, so its slope is a blend of theirs. Under biaxial strain the crystal is a film on the named plane with a free face, and under uniaxial stress a bar along the named direction with free sides, both by linear elasticity. The values hold only for the printed form and its copies under the host's symmetry. Any form on an unlike site or along an unlike bond wasn't strained, though it can lie close in energy and have slopes of the other sign.", "notes": ["At the charge -2: In the search this pair lay above its separated parts at every Fermi level, so it isn't bound, and would last only while they can't move.", "By the search it can also take the charge +2, +5 and +6, at which it wasn't strained."], "host_crystal": {"space_group": "P-3m1", "a_b_c_Å": {"HSE06": [3.919, 3.919, 6.139], "DD-r²SCAN": [3.923, 3.923, 6.111], "r²SCAN": [3.935, 3.935, 6.127]}, "volume_per_atom_Å3": {"HSE06": 16.33, "DD-r²SCAN": 16.29, "r²SCAN": 16.43}, "bulk_modulus_GPa": {"HSE06": 117, "DD-r²SCAN": 121, "r²SCAN": 116}, "elastic_constants_in_HSE06_GPa": {"C11": 215, "C12": 127, "C13": 83, "C14": 35, "C24": -35, "C33": 138, "C44": 63, "C56": 35, "C66": 44}, "band_gap_eV": {"HSE06": 5.28, "DD-r²SCAN": 6.05, "r²SCAN": 4.23}, "gap_under_pressure_meV_per_GPa": {"HSE06": 5.2, "DD-r²SCAN": 3.0, "r²SCAN": 1.8}, "dipole_to_add_per_unit_charge_for_the_conduction_band_in_HSE06_eV": [3.6, 3.6, -1.3, 0.0, 0.0, 0.0]}, "states": [{"charge": 0, "net_spin_μB": 0, "structure_in_HSE06": {"point_group_within_0.1_Å": "3m", "in_words": "One N has 1 H at 1.02 Å, 3 La at 2.68 Å, 3 La at 2.86 to 2.87 Å and 6 O at 3.11 to 3.18 Å, and lies on a site of O, which in the perfect crystal has 6 neighbours at a mean 2.73 Å. One H lies between the sites, with 1 N at 1.02 Å.", "nearest_atoms_Å": ["N 0.00 0.00 -0.51", "H 0.00 0.00 0.51", "La 0.00 2.37 1.11", "La 2.04 -1.18 1.11", "La -2.04 -1.18 1.11", "O 1.93 1.12 1.75", "O -1.93 1.12 1.75", "O 0.00 -2.23 1.76", "La 1.95 1.13 -1.95", "La 0.00 -2.26 -1.96", "La -1.95 1.13 -1.95", "O 1.97 -1.14 -2.63", "O -1.97 -1.14 -2.63", "O 0.00 2.27 -2.64"]}, "Bader_charges_and_volumes_in_HSE06": "N -1.57 e and 15.7 Å³; H +0.19 e and 3.0 Å³; the perfect host's La +2.13 e and 18.6 Å³; the perfect host's O -1.42 e and 14.8 Å³", "elastic_dipole_eV": {"HSE06": [5.3, 5.3, 3.5, 0.0, 0.0, 0.0], "DD-r²SCAN": [5.5, 5.5, 3.8, 0.0, 0.0, 0.0], "r²SCAN": [5.3, 5.3, 3.6, 0.0, 0.0, 0.0]}, "relaxation_volume_Å3": {"HSE06": 5.7, "DD-r²SCAN": 5.8, "r²SCAN": 5.8}, "slopes_of_the_formation_energy": {"meV_per_%_of_biaxial_strain": {"(0 0 1)": {"HSE06": -64, "DD-r²SCAN": -62, "r²SCAN": -60}}, "meV_per_%_of_strain_under_uniaxial_stress": {"[1 0 0]": {"HSE06": -11, "DD-r²SCAN": -12, "r²SCAN": -11}}}}, {"charge": -2, "net_spin_μB": 0, "structure_in_HSE06": {"point_group_within_0.1_Å": "3m", "in_words": "One N has 6 La at 2.66 to 2.69 Å, 1 H at 3.06 Å and 3 O at 3.18 Å, and lies on a site of O, which in the perfect crystal has 6 neighbours at a mean 2.73 Å. One H lies between the sites, with 6 O at 2.55 to 2.56 Å, 6 La at 2.61 to 2.67 Å, 1 N at 3.06 Å and 1 O at 3.06 Å.", "nearest_atoms_Å": ["N 0.00 0.00 1.52", "H 0.00 0.00 -1.53", "O 0.00 2.40 -0.65", "O 2.08 -1.20 -0.65", "O -2.08 -1.20 -0.65", "O 2.05 1.18 -2.50", "O -2.05 1.18 -2.50", "O 0.00 -2.37 -2.50", "La 1.86 1.07 -0.04", "La 0.00 -2.15 -0.04", "La -1.86 1.07 -0.04", "La 1.92 -1.10 3.02", "La -1.92 -1.10 3.02", "La 1.90 -1.10 -3.04", "La 0.00 2.20 -3.04", "La -1.90 -1.10 -3.04", "La 0.00 2.23 3.02", "O 0.00 0.00 -4.59", "O 1.99 1.16 3.72", "O 0.00 -2.29 3.74"]}, "Bader_charges_and_volumes_in_HSE06": "N -1.87 e and 17.1 Å³; H -0.60 e and 7.5 Å³", "elastic_dipole_eV": {"HSE06": [8.8, 8.8, 4.2, 0.0, 0.0, 0.0], "DD-r²SCAN": [9.0, 9.0, 4.0, 0.0, 0.0, 0.0], "r²SCAN": [9.6, 9.6, 2.7, 0.0, 0.0, 0.0]}, "relaxation_volume_Å3": {"HSE06": 8.2, "DD-r²SCAN": 7.8, "r²SCAN": 7.2}, "relaxation_volume_with_the_Fermi_level_at_the_conduction_band_Å3": {"HSE06": 6.5, "DD-r²SCAN": 6.8, "r²SCAN": 6.6}, "slopes_of_the_formation_energy": {"meV_per_%_of_biaxial_strain": {"(0 0 1)": {"HSE06": -126, "DD-r²SCAN": -129, "r²SCAN": -158}}, "meV_per_%_of_strain_under_uniaxial_stress": {"[1 0 0]": {"HSE06": -21, "DD-r²SCAN": -25, "r²SCAN": -30}}}}], "levels": [{"transition": "(0/-2)", "above_the_valence_band_eV": {"HSE06": 4.1, "DD-r²SCAN": 4.57, "r²SCAN": 3.34}, "growth_of_its_distance_from_the_valence_band_meV_per_GPa": {"HSE06": 8, "DD-r²SCAN": 6, "r²SCAN": 4}, "growth_of_its_distance_from_the_conduction_band_meV_per_GPa": {"HSE06": -3, "DD-r²SCAN": -3, "r²SCAN": -3}}], "agreement_of_the_methods": "Each of the defect's volumes and slopes has 3 methods. Of the 8 that aren't close to zero, they agree on every sign, and their range is a median 11% of the largest size. They agree on the order of the charges' volumes.", "series_in_HSE06": {"hydrostatic_pressure": {"volume_change_%": [-1.5, 0.0, 1.5], "pressure_GPa": [1.81, 0.0, -1.7], "band_gap_eV": [5.284, 5.28, 5.272], "charge_0": {"change_in_formation_energy_meV": [63, 0, -62], "mean_distance_from_N_to_its_1_nearest_H_Å": [1.017, 1.018, 1.018], "mean_distance_from_H_to_its_1_nearest_N_Å": [1.017, 1.018, 1.018]}, "charge_-2": {"change_in_formation_energy_meV": [85, 0, -88], "mean_distance_from_N_to_its_6_nearest_La_Å": [2.653, 2.668, 2.683], "mean_distance_from_H_to_its_6_nearest_O_Å": [2.548, 2.557, 2.566]}, "(0/-2)_above_the_valence_band_eV": [4.115, 4.104, 4.091]}, "biaxial_strain_on_(0 0 1)": {"strain_%": [-2.0, -1.0, 0.0, 1.0, 2.0], "stress_GPa": [-5.24, -2.52, 0.0, 2.3, 4.39], "volume_change_per_unit_strain": 0.79, "band_gap_eV": [5.377, 5.353, 5.28, 5.163, 5.05], "rise_of_the_valence_top_beyond_its_mean_slope_meV": [62, 15, 0, 29, 56], "charge_0": {"change_in_formation_energy_meV": [129, 64, 0, -64, -130], "mean_distance_from_N_to_its_1_nearest_H_Å": [1.016, 1.017, 1.018, 1.019, 1.02], "mean_distance_from_H_to_its_1_nearest_N_Å": [1.016, 1.017, 1.018, 1.019, 1.02]}, "charge_-2": {"change_in_formation_energy_meV": [143, 101, 0, -183, -359], "mean_distance_from_N_to_its_6_nearest_La_Å": [2.657, 2.663, 2.668, 2.673, 2.677], "mean_distance_from_H_to_its_6_nearest_O_Å": [2.521, 2.539, 2.557, 2.575, 2.593]}, "(0/-2)_above_the_valence_band_eV": [4.111, 4.122, 4.104, 4.044, 3.989]}, "uniaxial_stress_along_[1 0 0]": {"strain_%": [-1.0, 0.0, 1.0], "stress_GPa": [-0.83, 0.0, 0.81], "volume_change_per_unit_strain": 0.13, "band_gap_eV": [5.257, 5.28, 5.249], "rise_of_the_valence_top_beyond_its_mean_slope_meV": [35, 0, 14], "charge_0": {"change_in_formation_energy_meV": [10, 0, -12], "mean_distance_from_N_to_its_1_nearest_H_Å": [1.018, 1.018, 1.018], "mean_distance_from_H_to_its_1_nearest_N_Å": [1.018, 1.018, 1.018]}, "charge_-2": {"change_in_formation_energy_meV": [-49, 0, -48], "mean_distance_from_N_to_its_6_nearest_La_Å": [2.668, 2.668, 2.669], "mean_distance_from_H_to_its_6_nearest_O_Å": [2.554, 2.557, 2.56]}, "(0/-2)_above_the_valence_band_eV": [4.075, 4.104, 4.086]}}, "run_times": ["HSE06 relaxation and search for lower states of the perfect supercell, in the DFT code (120 atoms): 48 s on one H200.", "HSE06 relaxation and search for lower states, in the DFT code, 2 runs (121 atoms): 30 to 33 s each on one H200.", "HSE06 relaxations and searches for lower states under strain of the perfect supercell, in the DFT code, 3 runs (120 atoms): 49 to 87 s each on one H200.", "HSE06 relaxations and searches for lower states under strain, in the DFT code, 2 runs (121 atoms): 194 to 203 s each on one H200.", "DD-r²SCAN relaxation and search for lower states of the perfect supercell, in the DFT code (120 atoms): 39 s on one H200.", "DD-r²SCAN relaxation and search for lower states, in the DFT code, 2 runs (121 atoms): 38 to 40 s each on one H200.", "r²SCAN relaxation and search for lower states of the perfect supercell, in the DFT code (120 atoms): 177 s on 8 vCPUs (AMD EPYC).", "r²SCAN relaxation and search for lower states, in the DFT code, 2 runs (121 atoms): 192 to 246 s each on 8 vCPUs (AMD EPYC)."]}